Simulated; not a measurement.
{"property": "ideal tensile strength", "host": "Ru", "host_structure": "hcp", "load": "tension along [0 0 0 1]", "guest": "As on 1 of 16 Ru sites", "cell": "Ru15As", "series": ["The ideal strength of hcp Ru in tension along [0 0 0 1], with a guest on 1 of 16 Ru sites", "The ideal strength of hcp Ru in tension along [0 0 0 1], by its share of As on Ru sites"], "definition": "The crystal is stretched along [0 0 0 1], which is z, with its atoms and the other five stresses relaxed. The x axis is along [2 -1 -1 0]. The guests form an ordered, neutral superlattice, whether or not so much would dissolve. Its planes of guests can set the peak, so a random solution's strength may be quite different. The ideal strength is the first peak of the true stress against the engineering strain, along a path that keeps the cell's periodicity and the symmetry that the load leaves. It is an upper bound for a crystal with no defects, and real ones usually fail far below it.", "method": "r²SCAN, PBEsol and RPBE each relaxed the crystal and followed its own path, in VASP 6.6.1 (a patched build), in a cell of 16 atoms with 486 k-points and Methfessel–Paxton smearing of 0.2 eV. All values are from plane waves to 600 eV and the PAW datasets Ru_sv_GW and As_d. Stresses were corrected for the basis's Pulay stress. An optimiser of ours relaxed whatever the load's symmetry leaves free, until what was left should change the stress by about 1% or 0.02 GPa, though a point, even the peak, can be some 6% high where the crystal is about to give way. The highest point was then nudged, within that symmetry, and relaxed again more tightly. A fall of under 2% or 0.12 GPa isn't counted as a peak. The peak is the highest calculated point, so its strain can be off by half a step, and its stress can be about 2% low. The runs had no spin. With no load, the cell was also relaxed from a shake, which found nothing over 0.015 eV lower. The pure host that it's compared with was followed in the same supercell, with only the symmetry of the guest's site, so that it too can give way by a soft phonon that those allow. The pure host's path, on its own usual k-mesh, was tested near its highest stress, and further back if it was unstable there. The test took the phonons by finite displacements (Phonopy), at the 18 wavevectors of a supercell of 36 atoms with 216 k-points, and long waves in every direction from the elastic constants under that stress. It misses instabilities at other wavevectors, and any that has healed by that strain. Wavevectors are in the conventional cell's reciprocal vectors. There is no spin–orbit coupling, zero-point motion or temperature.", "known_errors": "Values of this sort haven't been checked against measurements. In a sample of cases, a finer k-mesh with less smearing moved most peaks by under 1%, but several metals' by up to 7%. Where a curve pauses, the mesh can also decide whether that pause counts as the first peak, and so change the value severalfold. Single points in a second code, our DFT code, on the same structures gave most peak stresses within 2%, and all over 1 GPa within 6%. A metal's first slope is less certain than its peak. In tests of a metal with a guest, the finer mesh moved changes from the pure host of under 20% by up to 2 percentage points, so a smaller change means little.", "doubts": ["Some of these results are doubtful; see the notes after them."], "peak_stress_GPa": {"r2SCAN": 33.8, "PBEsol": 36.1, "RPBE": 29.9}, "agreement": "The methods span 6.2 GPa, or 19% of their mean size.", "strain_at_the_peak_percent": {"r2SCAN": 11.1, "PBEsol": 11.2, "RPBE": 11.2}, "how_the_path_ends": {"r2SCAN, PBEsol and RPBE": "The stress passes through a smooth peak."}, "earlier_instability": "Whether a distortion that the path forbids sets in earlier wasn't tested. In r²SCAN, in the pure host, the path becomes unstable at about 7.2% strain and 34.7 GPa, which is 65% of its highest stress of 53.2 in its own cell, by a soft phonon at q = (0, 0.333, 0). So the guest's cell may not reach its peak either.", "pure_host_peak_stress_on_the_same_k_points_GPa": {"r2SCAN": 45.5, "PBEsol": 47.7, "RPBE": 39.8}, "change_from_the_pure_host_percent": {"r2SCAN": -25.6, "PBEsol": -24.3, "RPBE": -25.0}, "agreement_on_the_change": "The methods agree on the sign. They span 1.3 percentage points, or 5% of their mean size.", "unstrained_crystal": {"space_group": "P-6m2 (187)", "conventional_cell_to_which_the_indices_refer_as_a_mean_over_the_supercell": {"r2SCAN": {"a_ang": 2.71, "c_ang": 4.267, "gamma": 120.0}, "PBEsol": {"a_ang": 2.697, "c_ang": 4.254, "gamma": 120.0}, "RPBE": {"a_ang": 2.741, "c_ang": 4.32, "gamma": 120.0}}, "volume_that_the_guest_adds_good_to_about_1_r2SCAN_ang3": 1.2, "structure_r2SCAN": {"cell_ang": [[5.419, 0.0, 0.0], [-2.71, 4.693, 0.0], [0.0, 0.0, 8.535]], "atoms_ang": ["Ru 1.354 0.783 3.221", "Ru 0.000 1.564 5.334", "Ru 1.354 0.783 7.447", "Ru -1.379 3.897 1.067", "Ru 0.000 3.128 3.221", "Ru -1.367 3.904 5.334", "Ru 0.000 3.128 7.447", "Ru 2.710 1.592 1.067", "Ru 4.066 0.783 3.221", "Ru 2.710 1.579 5.334", "Ru 4.066 0.783 7.447", "Ru 1.379 3.897 1.067", "Ru 2.710 3.129 3.226", "Ru 1.367 3.904 5.334", "Ru 2.710 3.129 7.442", "As 0.000 1.564 1.067"]}}, "path_r2SCAN": {"columns": ["strain_percent", "stress_GPa", "energy_meV_per_atom", "volume_change_percent", "strain_along_x_percent", "strain_along_y_percent", "the_Ru–As_bond_that_stretches_most_ang"], "rows": ["0.0 | 0.0 | 0.0 | 0.0 | 0.0 | 0.0 | 2.661", "1.0 | 4.73 | 2.0 | 0.5 | -0.3 | -0.3 | 2.682", "2.5 | 11.3 | 12.0 | 1.2 | -0.6 | -0.6 | 2.716", "5.0 | 20.8 | 45.5 | 2.6 | -1.1 | -1.1 | 2.777", "7.5 | 28.4 | 96.2 | 4.2 | -1.6 | -1.6 | 2.846", "8.8 | 31.2 | 126.6 | 4.9 | -1.8 | -1.8 | 2.885", "10.0 | 33.2 | 159.6 | 5.7 | -2.0 | -2.0 | 2.929", "11.1 | 33.8 | 189.8 | 6.4 | -2.1 | -2.1 | 2.969", "12.5 | 32.9 | 227.4 | 7.1 | -2.4 | -2.4 | 3.024", "15.0 | 31.4 | 291.4 | 8.5 | -2.8 | -2.8 | 3.113"]}, "path_PBEsol_strain_percent_and_stress_GPa": "0.0 0.0; 1.0 4.86; 2.5 11.6; 5.0 21.4; 7.5 29.5; 10.0 34.8; 11.2 36.1; 12.5 35.5; 15.0 34.2", "path_RPBE_strain_percent_and_stress_GPa": "0.0 -0.01; 1.0 4.12; 2.5 9.87; 5.0 18.2; 7.5 25.0; 10.0 29.1; 11.2 29.9; 12.5 29.3; 15.0 28.1", "at_the_highest_stress_r2SCAN": {"space_group": "P-6m2 (187)", "stresses_xx_yy_zz_yz_xz_xy_GPa_tension_positive": [-0.03, -0.03, 33.8, 0.0, 0.0, 0.0], "bonds_in_the_cell_with_their_lengths_unstrained_and_here_ang": ["6 Ru–As: 2.66 to 2.97", "12 Ru–Ru: 2.67 to 2.96", "6 Ru–Ru: 2.62 to 2.86", "6 Ru–Ru: 2.65 to 2.77", "18 Ru–Ru: 2.63 to 2.69", "3 Ru–Ru: 2.66 to 2.64", "3 Ru–Ru: 2.73 to 2.69", "4 more sets", "3 Ru–Ru: 2.68 to 2.61", "6 Ru–Ru: 2.71 to 2.63", "3 Ru–Ru: 2.76 to 2.66"], "structure": {"cell_ang": [[5.303, 0.0, 0.0], [-2.652, 4.593, 0.0], [0.0, 0.0, 9.483]], "atoms_ang": ["Ru 1.337 0.759 3.721", "Ru 0.000 1.531 5.927", "Ru 1.337 0.759 8.132", "Ru -1.331 3.824 1.185", "Ru 0.000 3.074 3.721", "Ru -1.347 3.815 5.927", "Ru 0.000 3.074 8.132", "Ru 2.651 1.537 1.185", "Ru 3.966 0.759 3.721", "Ru 2.651 1.555 5.927", "Ru 3.966 0.759 8.132", "Ru 1.331 3.824 1.185", "Ru 2.651 3.062 3.496", "Ru 1.347 3.815 5.927", "Ru 2.651 3.062 8.357", "As 0.000 1.531 1.185"]}}, "notes_on_the_results": {"doubts": ["At the highest stress, r²SCAN has a state with moments of up to 0.69 μB that is 7.3 meV an atom lower. On the same structure its stress is about 31.3 GPa, against 33.8 without spin."]}, "run_times": ["r²SCAN relaxation of the crystal, in VASP, 2 runs (2 atoms): 38 to 491 s each on 16 vCPUs (AMD EPYC).", "r²SCAN relaxations of the crystal with its guest, in VASP (16 atoms): 3,532 s on 32 vCPUs (AMD EPYC).", "r²SCAN relaxations along the path, in VASP, 12 runs (16 atoms): 1,233 to 1,921 s each on 32 vCPUs (AMD EPYC, Intel Xeon).", "r²SCAN relaxations along the path, in VASP (2 atoms): 994 s on 16 vCPUs (AMD EPYC).", "r²SCAN phonons and stiffness of the unstrained crystal, in VASP (36 atoms): 9,406 s on 32 vCPUs (AMD EPYC).", "r²SCAN phonons and stiffness of the strained crystal, in VASP, 4 runs (36 atoms): 5,567 to 13,178 s each on 32 vCPUs (AMD EPYC, Intel Xeon).", "r²SCAN relaxation of the crystal, in VASP (16 atoms): 401 s on 32 vCPUs (Intel Xeon).", "r²SCAN single point at the peak, and a trial of moments, in VASP (16 atoms): 1,259 s on 32 vCPUs (AMD EPYC).", "PBEsol relaxation of the crystal, in VASP, 2 runs (16 atoms): 425 to 533 s each on 32 vCPUs (AMD EPYC, Intel Xeon).", "PBEsol relaxations along the path, in VASP, 8 runs (16 atoms): 507 to 1,646 s each on 32 vCPUs (AMD EPYC).", "RPBE relaxation of the crystal, in VASP, 2 runs (16 atoms): 313 to 667 s each on 32 vCPUs (AMD EPYC, Intel Xeon).", "RPBE relaxations along the path, in VASP, 8 runs (16 atoms): 1,304 to 1,871 s each on 32 vCPUs (AMD EPYC, Intel Xeon)."]}